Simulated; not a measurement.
{"reaction": "Rh(MeCp) + HF → RhH(MeCp)F", "what": "Oxidative addition in the gas: the metal inserts into the F–H bond of HF.", "abbreviations": {"MeCp": "methylcyclopentadienyl, C6H7"}, "about": "One reaction of two uncharged molecules in the gas. The first is a precursor for atomic layer or chemical vapour deposition, a fragment of one or the product of its earlier exchanges, and the other a co-reactant, etchant, by-product or radical that it may meet. Such reactions run where doses overlap, and are only analogues of those on a surface. The reaction was listed by rule, so the same pair may react faster in another way, and its molecules may never have been made. Each is taken as a monomer, though some, such as BH3 and many of Al's, dimerise. Formulas show which atoms are joined, and no multiple bonds.", "method": {"program": "PySCF 2.15.1, in Gaussian basis sets with density fitting. Elements beyond Kr have scalar-relativistic core potentials, and lighter ones no relativity.", "search": "The learned potential OrbMol-v2 searched each molecule's shapes, conformers and spins. It sought the path from random guesses with the bonds half made, and by drawing the free molecules together, and followed each saddle down on both sides. Isomers of one complex are taken to interconvert freely.", "structures": "The lowest few forms of each molecule and the lowest path's saddles were relaxed in ωB97X-D3(BJ), in def2-TZVP with def2-SVP on C and H. So were that path's intermediates, and the reactants' complex and the deepest one where the potential binds them by over 34 kJ/mol, in one whole spin. That functional also gave the harmonic vibrations (by finite differences), the dipoles, the Mayer bond orders and the Hirshfeld charges, whose free atoms are spherical, spin-restricted Hartree–Fock ones.", "energies": "Single points on those structures in def2-TZVPD, with no counterpoise correction. ωB97M-V is the main method, and each molecule has the spin that is lowest in it. Open shells are unrestricted, and so is a singlet saddle, pair's complex or molecule with a partly filled d shell, where ωB97X-D3(BJ) finds that lower. Those states were tested for stability only in that functional, from which the others start. The d⁰ molecules of Cr, Ru and Os were tested too, unless a doubt says otherwise, but are taken as open shells only where all four functionals prefer that by 8 kJ/mol or more, since exact exchange favours it. Other singlet molecules are restricted and untested. r²SCAN has no exact exchange, and usually puts barriers too low. Spin–orbit coupling is left out, but for the levels of free O, OH and halogen atoms, which are from separate first-order PBE0 runs in our DFT code.", "CCSD(T)": "On restricted Hartree–Fock orbitals with a frozen core, in def2-TZVPP, plus MP2's change on going to def2-QZVPP. It isn't extrapolated to a complete basis. Transition metals' outer s and p shells, and the d shells of Ga to Br and In to I, are correlated in these valence bases with no counterpoise correction, which overbinds their saddles and complexes (by up to 26 kJ/mol, or 39%, in a few tests in MP2).", "thermal_terms": "Ideal gases at 1 bar, of rigid rotors with unscaled harmonic vibrations, each in one conformer. The entropy of modes under about 100 cm⁻¹ is damped by Grimme's formula. All the methods share these terms.", "rates": "Transition-state theory from the free reactants over each saddle, with Eckart's tunnelling. That is in series with their meeting, as hard spheres 5 Å across, and with the products' parting, by detailed balance with such a meeting (or for a single product, with its falling apart at kT/h). They're forward rates, in the limit of high pressure, with any complex in a steady state. An error of 10 kJ/mol changes one eightfold at 300 °C. The shared entropies' error can be tenfold too, and isn't in the spread."}, "known_errors": ["Against measurements on small molecules, ωB97M-V missed three of our five marks. Its reaction enthalpies are off by 7 kJ/mol on average (8%) in 27 cases with no transition metal, which passed, and by 20 (24%) in 14 with one, which missed. Its 16 rates of abstraction are off threefold on average, which passed. Its 12 other rates are off twentyfold, and their changes between like cases by 106%, which missed. The worst are its only two of transition metals: Ti(NMe2)4 with NH3 is ten million times too slow, for no known reason, and Fe(CO)4 with H2, which changes spin, 20,000 times too fast. Its 20 activation energies are off by 7 kJ/mol (42%), which missed. In that order CCSD(T), which lacks that Ti case, is off by 6%, 16%, elevenfold, eightfold and 21%. Four more cases have no calculated rate. Nearly all the rates are of silanes and germanes, and none is of Mo, W, Ru, Rh or Ir, nor of an exchange between centres, a silylation, an addition to an oxo or a transfer of O.", "In 47 random cases with a rate, most of them small, a separate search from other random starts gave one over ten times higher in 1 (2%), by 300,000 times, and over ten times lower in 2.", "DFT refines only the potential's lowest saddle for a stage, unless that fails. "], "molecules": {"Rh(MeCp)": {"spin": "triplet", "other_spins_over_it_kJ_mol": {"singlet, as one determinant that mixes spins (⟨S²⟩ is 1.00 in ωB97M-V), so the pure spin's gap can be twice this": {"ωB97M-V": 26.9, "PW6B95-D3(BJ)": 24.5, "PBE0-D3(BJ)": 25.5, "r²SCAN-D4": 23.5}}, "charges_e": ["Rh +0.23"], "dipole_D": 1.52, "symmetry_number": 1}, "HF": {"spin": "singlet", "reacting_bonds": ["F–H 0.93 Å, order 0.97"], "charges_e": ["F -0.22"], "dipole_D": 1.9, "symmetry_number": 1}, "RhH(MeCp)F": {"spin": "singlet", "reacting_bonds": ["Rh–F 1.92 Å, order 0.63", "Rh–H 1.56 Å, order 0.92"], "charges_e": ["Rh +0.36"], "dipole_D": 6.13, "symmetry_number": 1}}, "the_parted_bond_in_the_product": "F–H 2.43 Å, order 0.00", "reaction_enthalpy_at_298_K_kJ_mol": {"ωB97M-V": -107.5, "PW6B95-D3(BJ)": -112.6, "PBE0-D3(BJ)": -115.7, "r²SCAN-D4": -171.1, "CCSD(T)": -136.8, "range": "63.6 kJ/mol, 49% of their mean size", "signs": "agree"}, "of_which_zero_point_kJ_mol": 5.8, "reaction_entropy_at_298_K_J_mol_K": -149.2, "ωB97M-V_reaction_free_energy_at_1_bar_kJ_mol": {"100 °C": -51.5, "200 °C": -36.1, "300 °C": -20.6, "400 °C": -5.2}, "paths": [{"whole_spin": "singlet", "tries": 202, "path": "The lowest found. A lower one may exist.", "stages": [{"saddle_between": "the reactants' complex and the product, by descents on the potential, whose saddle is like this one", "imaginary_mode_cm-1": "912i", "enthalpy_over_the_free_reactants_at_298_K_kJ_mol": {"ωB97M-V": 20.5, "PW6B95-D3(BJ)": 16.4, "PBE0-D3(BJ)": 12.7, "r²SCAN-D4": -28.8, "CCSD(T)": -2.7, "range": "49.3 kJ/mol, 304% of their mean size", "signs": "differ"}, "of_which_zero_point_kJ_mol": -3.0, "entropy_at_298_K_J_mol_K": -145.8, "parting": ["F–H 1.19 Å, order 0.45"], "forming": ["Rh–F 2.15 Å, order 0.31", "Rh–H 1.65 Å, order 0.51"], "charge_on_the_first_reactants_atoms_e": 0.21, "structure_Å": "Rh 0.00 0.00 0.00; C -1.36 1.61 -2.36; H -1.89 0.74 -2.76; H -2.02 2.12 -1.64; H -1.16 2.32 -3.18; C -0.07 1.20 -1.70; C 0.71 0.04 -2.01; H 0.47 -0.74 -2.73; C 1.82 0.07 -1.12; H 2.60 -0.69 -1.05; C 1.88 1.39 -0.48; H 2.65 1.72 0.22; C 0.74 2.08 -0.83; H 0.43 3.06 -0.47; F -1.95 -0.28 0.85; H -1.36 -0.93 0.04"}]}, {"whole_spin": "triplet", "tries": 176, "path": "The lowest found. A lower one may exist.", "stages": [{"saddle_between": "the reactants' complex and the product, by descents in DFT", "imaginary_mode_cm-1": "982i", "enthalpy_over_the_free_reactants_at_298_K_kJ_mol": {"ωB97M-V": 47.1, "PW6B95-D3(BJ)": 41.0, "PBE0-D3(BJ)": 32.8, "r²SCAN-D4": -11.3, "CCSD(T)": 35.3, "range": "58.4 kJ/mol, 174% of their mean size", "signs": "differ"}, "of_which_zero_point_kJ_mol": -4.9, "entropy_at_298_K_J_mol_K": -122.9, "parting": ["F–H 1.40 Å, order 0.27"], "forming": ["Rh–F 2.08 Å, order 0.45", "Rh–H 1.56 Å, order 0.64"], "charge_on_the_first_reactants_atoms_e": 0.24, "spin_on_them": 1.87, "structure_Å": "Rh 0.00 0.00 0.00; C -2.14 1.03 -2.35; H -2.76 0.12 -2.28; H -2.57 1.79 -1.68; H -2.22 1.41 -3.38; C -0.71 0.74 -2.00; C -0.01 -0.47 -2.22; H -0.44 -1.39 -2.63; C 1.36 -0.29 -1.83; H 2.15 -1.04 -1.88; C 1.52 1.05 -1.38; H 2.44 1.51 -1.02; C 0.24 1.68 -1.46; H 0.02 2.72 -1.21; F -0.59 0.18 1.99; H -0.64 1.09 0.92"}]}], "rates": {"whole_spin": "singlet", "°C": [100, 200, 300, 400], "log10_rate_constant_cm3_per_molecule_and_s": {"ωB97M-V": [-16.7, -16.0, -15.6, -15.2], "PW6B95-D3(BJ)": [-16.1, -15.6, -15.2, -14.9], "PBE0-D3(BJ)": [-15.6, -15.2, -14.8, -14.6], "r²SCAN-D4": [-10.1, -10.7, -11.2, -11.4], "CCSD(T)": [-13.7, -13.6, -13.5, -13.5], "range": [6.6, 5.3, 4.4, 3.8]}, "ωB97M-V_log10_chance_per_collision": [-7.4, -6.8, -6.4, -6.0], "ωB97M-V_limited_at_300_°C_by": "a saddle", "ωB97M-V_tunnelling_factor_at_the_highest_saddle": [1.7, 1.4, 1.3, 1.2]}, "doubts": ["A single product has to lose its energy in collisions, so at a reactor's low pressure the rate can be far lower, or the product may fall apart in another way.", "Some of these results are doubtful; see the notes after them."], "notes_on_the_results": {"doubts": ["The rate is the singlet path's, which the reactants in their lowest spins can reach only by a change of spin. That crossing wasn't calculated, and can make it far slower.", "The triplet path, which the reactants enter with no crossing, gives a log10 rate constant of -16.8 at 300 °C in ωB97M-V, which is what would remain if they never crossed on the way in."]}, "run_times": ["search over shapes, conformers and spins, with the learned potential OrbMol-v2, 3 runs (2 to 16 atoms): 12 to 65 s each on 4 vCPUs (AMD EPYC, Intel Xeon).", "ωB97X-D3(BJ) relaxations and vibrations, and single points in four functionals, in PySCF (14 atoms): 1,414 s on 8 vCPUs (AMD EPYC).", "ωB97X-D3(BJ) relaxations and vibrations, and single points in four functionals, in PySCF (2 atoms): 10 s on 4 vCPUs (AMD EPYC).", "ωB97X-D3(BJ) relaxations and vibrations, and single points in four functionals, in PySCF (16 atoms): 1,873 s on 16 vCPUs (AMD EPYC).", "search for a reaction's path, with the learned potential OrbMol-v2, 4 runs (16 atoms): 311 to 570 s each on 16 vCPUs (AMD EPYC).", "ωB97X-D3(BJ) saddle search and vibrations, and single points in four functionals, in PySCF, 2 runs (16 atoms): 1,161 to 3,811 s each on 8 vCPUs (AMD EPYC, Intel Xeon).", "CCSD(T) in a triple-zeta basis, and MP2 in that and a quadruple-zeta one, in PySCF, 3 runs (14 to 16 atoms): 4,309 to 9,643 s each on 32 vCPUs (AMD EPYC, Intel Xeon).", "CCSD(T) in PySCF, with no result as it passed its time limit: 24,004 s on 32 vCPUs (AMD EPYC).", "CCSD(T) in a triple-zeta basis, and MP2 in that and a quadruple-zeta one, in PySCF (16 atoms): 16,575 s on 60 vCPUs (Intel Xeon).", "CCSD(T) in a triple-zeta basis, and MP2 in that and a quadruple-zeta one, in PySCF (2 atoms): 4 s on 4 vCPUs (AMD EPYC)."]}